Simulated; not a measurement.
{"property": "nucleation of a metal on a surface: a small cluster, flat against heaped", "metal": "Pd", "atoms": 6, "substrate": "W(110)", "series": ["Pd clusters on W(110), by the number of atoms", "Clusters of 6 atoms on W(110), by the metal", "Clusters of 6 Pd atoms, by the substrate"], "slab": "The slab was cut from the bulk crystal, and its lowest 48 atoms are held. Its cell has 96 atoms.", "method": "Plane-wave PAW DFT, with a dipole correction, a 3×3 k-mesh and 0.15 eV of Gaussian smearing, from which the energies are extrapolated to none. r²SCAN+rVV10 (cutoff 450 eV) chose the structures. RPBE (420 eV) and PBEsol (420 eV) relaxed those again wherever they give a value, with no wider search. Each of these has its own lattice constant. In the DFT code each final energy had a search for lower electronic states with collinear spins, which doesn't try every magnetic order. There is no spin–orbit, zero-point or thermal term, and no vibrations were calculated. The free atom is in each method's lowest state, which needn't be the real atom's.", "search": "The learned potentials PET-MAD-S v1.6.0 and PET-OMat-S v1.0.0 (with D3) relaxed 200 random, grown and altered starts, and any that split or came within 4.3 Å of its periodic image was dropped. r²SCAN+rVV10 at 450 eV on a 2×2 k-mesh shifted off Γ began to relax 15 of their low structures, and went on with 6, of which 3 had the full settings. A potential also chose some of the relaxations' steps, but every structure here ends on DFT's own forces (at most 0.06 eV/Å, or 0.08 in the other relaxed methods).", "definitions": "A cluster is heaped if an atom sits on top of others, or stands over 1.2 Å above one and clearly further from the slab, so an upright one counts. Any other is called flat, and can be tilted, puckered or even three-dimensional. Either may be a saddle. One under which a bond of the slab has parted counts apart, as reacted. Reactions, alloying and defects weren't searched for. But for their difference, the energies are of the lower of flat and heaped, and a positive binding is a gain.", "known_errors": "This method missed our own marks against measurements. In r²SCAN+rVV10, dimers' binding on metals had a median error of 47% (0.09 eV; always guessing the measured median gives 34%), too strong in 6 of 14, with the right sign in 10 of 11 changes over 0.1 eV. Lone atoms' binding, nearly all on metals, had a median error of 26% (0.53 eV; always guessing the measured median gives 15%), too strong in 21 of 26, with the right sign in 48 of 62 changes over 0.1 eV. Whether the flat cluster of six is the lower gave the observed wetting in 50 of 59 pairs, and wrongly said 'wets' in 9 and 'does not wet' in 0, while guessing that metals alone are wetted gets 50. No nitride, silica or passivated face was among these. A search of twice the effort from another seed, on 25 random pairs of this sort, ended over 0.1 eV lower for 8 of 129 structures and as much higher for 1 (by at most 1.2 eV, or 11% of that one's binding against free atoms). It found 6 forms that the first hadn't, and missed 3. With a denser mesh (and a metal one layer thicker) or a wider sheet, the binding per atom of 12 clusters of four against free atoms moved by at most 0.09 eV (2%). Heaped less flat moved by at most 0.11 eV (10% of its mean size), but for one case whose new search missed the lowest heap, by 2.0 eV.", "doubts": ["Bulk Pd is magnetic in r²SCAN+rVV10 and RPBE, which the real metal isn't."], "energies_eV": {"heaped less flat, for the whole cluster (positive if flat is lower)": {"r²SCAN+rVV10": 1.95, "RPBE": 1.84, "PBEsol": 1.86}, "binding per atom, against lone adatoms": {"r²SCAN+rVV10": 0.13, "RPBE": 0.05, "PBEsol": 0.15}, "binding of the last atom, against a lone adatom": {"r²SCAN+rVV10": 0.18, "RPBE": 0.06, "PBEsol": 0.18}, "energy per atom over the bulk metal": {"r²SCAN+rVV10": -0.73, "RPBE": -0.92, "PBEsol": -0.73}, "binding per atom, against free atoms": {"r²SCAN+rVV10": 5.17, "RPBE": 4.02, "PBEsol": 5.17}, "binding against two clusters, of 4 and 2 atoms": {"r²SCAN+rVV10": 0.28, "RPBE": 0.12, "PBEsol": 0.28}, "binding against two clusters, of 3 and 3 atoms": {"r²SCAN+rVV10": 0.28, "RPBE": 0.13, "PBEsol": 0.28}}, "agreement_on_the_sign": {"heaped less flat, for the whole cluster (positive if flat is lower)": "all 3 methods agree", "binding per atom, against lone adatoms": "all 3 methods agree"}, "structures_in_r²SCAN+rVV10": {"surface_cell_ang": [[10.95, -7.74], [7.3, 10.33]], "flat": {"shape": "a line", "raised_atoms": 0, "distances_between_neighbours_ang": [2.76, 2.76, 2.76, 2.8, 2.81], "each_atom's_nearest_in_the_slab_ang": ["W 2.54, W 2.58, W 2.87", "W 2.58, W 2.58, W 2.91, W 2.96", "W 2.57, W 2.57, W 2.92, W 2.93", "W 2.57, W 2.57, W 2.92, W 2.94", "W 2.58, W 2.58, W 2.90", "W 2.54, W 2.58, W 2.87"], "heights_over_the_clean_slab's_highest_atom_but_H_ang": [1.98, 2.01, 1.99, 1.99, 2.01, 1.98], "largest_move_of_a_slab_atom_but_H_ang": 0.14, "bader_charge_e": -3.09, "atoms'_Hirshfeld_moments_muB": [0.0, 0.0, 0.0, 0.0, 0.0, 0.0], "moment_of_the_cell_muB": 0.0, "work_function_eV": 4.32, "binding_within_the_cluster_lifted_off_and_frozen_eV": 5.51, "binding_of_that_frozen_cluster_to_the_slab_eV": 25.51, "distance_to_its_periodic_image_ang": 5.1, "atoms_from_its_middle_ang": ["Pd -6.95 0.01 -0.01", "Pd -4.14 0.02 0.01", "Pd -1.38 0.01 0.00", "Pd 1.38 -0.01 0.00", "Pd 4.14 -0.02 0.01", "Pd 6.95 -0.01 -0.01"], "nearest_slab_atoms_ang": ["W 7.80 1.35 -1.98", "W -7.81 -1.35 -1.98", "W 2.38 1.36 -1.93", "W -2.39 -1.36 -1.93", "W -0.36 1.36 -1.93", "W 0.35 -1.36 -1.93", "W 5.10 1.37 -1.94", "W -5.10 -1.37 -1.94", "W -5.85 1.35 -1.93", "W 5.84 -1.34 -1.93", "W 3.10 -1.36 -1.93", "W -3.10 1.36 -1.93", "W 8.63 -1.29 -1.96", "W -8.63 1.29 -1.96"]}, "heaped": {"shape": "three-dimensional", "raised_atoms": 1, "distances_between_neighbours_ang": [2.59, 2.6, 2.76, 2.8, 2.8, 2.81, 2.81, 2.81, 2.85], "each_atom's_nearest_in_the_slab_ang": ["W 2.50, W 2.60", "W 2.60, W 2.61, W 2.91", "W 2.57, W 2.58, W 2.88", "W 2.51, W 2.60", "W 3.75", "W 2.54, W 2.56"], "heights_over_the_clean_slab's_highest_atom_but_H_ang": [1.96, 2.07, 2.02, 1.99, 3.85, 1.98], "largest_move_of_a_slab_atom_but_H_ang": 0.14, "bader_charge_e": -2.47, "atoms'_Hirshfeld_moments_muB": [0.0, 0.0, 0.0, 0.0, 0.0, 0.0], "moment_of_the_cell_muB": 0.0, "work_function_eV": 4.57, "binding_within_the_cluster_lifted_off_and_frozen_eV": 10.3, "binding_of_that_frozen_cluster_to_the_slab_eV": 18.76, "distance_to_its_periodic_image_ang": 7.0, "atoms_from_its_middle_ang": ["Pd 0.60 2.10 -0.35", "Pd 1.30 -0.57 -0.24", "Pd -2.20 1.89 -0.29", "Pd -1.49 -0.83 -0.32", "Pd -0.46 0.67 1.54", "Pd 2.25 -3.25 -0.34"], "nearest_slab_atoms_ang": ["W 1.44 3.35 -2.35", "W -2.36 -2.04 -2.34", "W 1.32 -4.58 -2.29", "W 3.19 -1.82 -2.24", "W -1.31 3.30 -2.24", "W -3.24 0.56 -2.24", "W -0.46 0.63 -2.21", "W 2.32 0.75 -2.24", "W 0.39 -2.00 -2.22", "W 4.10 -4.49 -2.25", "W -4.07 3.20 -2.25"]}}, "lone_adatom": {"binding_against_the_free_atom_eV": {"r²SCAN+rVV10": 5.04, "RPBE": 3.97, "PBEsol": 5.03}, "in_r²SCAN+rVV10": {"each_atom's_nearest_in_the_slab_ang": ["W 2.55, W 2.55, W 2.92"], "heights_over_the_clean_slab's_highest_atom_but_H_ang": [1.96], "largest_move_of_a_slab_atom_but_H_ang": 0.07, "bader_charge_e": -0.53, "atoms'_Hirshfeld_moments_muB": [0.0], "moment_of_the_cell_muB": 0.0, "work_function_eV": 4.78}}, "free_atom's_unpaired_electrons": {"r²SCAN+rVV10": 0.0, "RPBE": 0.0, "PBEsol": 0.0}, "bulk_metal_cohesive_energy_eV": {"r²SCAN+rVV10": 4.44, "RPBE": 3.09, "PBEsol": 4.44}, "clean_slab_in_r²SCAN+rVV10": {"work_function_eV": 4.98}, "other_runs": "Those of the lone adatom, the clean slab and the other references are in this pair's record of two atoms, and each smaller cluster's in its own.", "run_times": ["search for a cluster's structures on the learned potential PET-MAD-S v1.6.0 (102 atoms): 332 s on 8 vCPUs (AMD EPYC).", "search for a cluster's structures on the learned potential PET-OMat-S v1.0.0 (102 atoms): 271 s on 8 vCPUs (AMD EPYC).", "r²SCAN+rVV10 points of a first look at a cluster (first steps chosen on PET-MAD-S v1.6.0, corrected to them), in the DFT code, 10 runs (102 atoms): 186 to 767 s each on 8 vCPUs (AMD EPYC, AMD EPYC 9755, Intel Xeon).", "r²SCAN+rVV10 points of a first look at a cluster (first steps chosen on PET-OMat-S v1.0.0, corrected to them), in the DFT code, 5 runs (102 atoms): 170 to 371 s each on 8 vCPUs (AMD EPYC, Intel Xeon).", "r²SCAN+rVV10 points that relax a cluster (first steps chosen on PET-OMat-S v1.0.0, corrected to them), in the DFT code, 3 runs (102 atoms): 597 to 1,786 s each on 8 vCPUs (AMD EPYC 9755, Intel Xeon).", "r²SCAN+rVV10 points that relax a cluster, with the search for lower states (first steps chosen on PET-OMat-S v1.0.0, corrected to them), in the DFT code, 2 runs (102 atoms): 465 to 1,090 s each on 32 vCPUs (AMD EPYC, AMD EPYC 9755).", "r²SCAN+rVV10 points that relax a cluster, with the search for lower states (first steps chosen on PET-MAD-S v1.6.0, corrected to them), in the DFT code (102 atoms): 1,473 s on 32 vCPUs (Intel Xeon).", "RPBE points that relax a cluster, with the search for lower states (first steps chosen on PET-OMat-S v1.0.0, corrected to them), in the DFT code (102 atoms): 327 s on 32 vCPUs (Intel Xeon).", "PBEsol points that relax a cluster, with the search for lower states (first steps chosen on PET-OMat-S v1.0.0, corrected to them), in the DFT code (102 atoms): 271 s on 32 vCPUs (AMD EPYC).", "r²SCAN+rVV10 single points of a cluster lifted off its slab, with the search for lower states, in the DFT code, 2 runs (6 atoms): 458 to 462 s each on 8 vCPUs (AMD EPYC 9755).", "RPBE points that relax a cluster, with the search for lower states (first steps chosen on PET-MAD-S v1.6.0, corrected to them), in the DFT code (102 atoms): 400 s on 32 vCPUs (Intel Xeon).", "PBEsol points that relax a cluster, with the search for lower states (first steps chosen on PET-MAD-S v1.6.0, corrected to them), in the DFT code (102 atoms): 162 s on 32 vCPUs (AMD EPYC)."]}